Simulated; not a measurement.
{"formula": "Ti8Rh3Pd", "space_group": "P4/mmm", "property": "orbital make-up of the electronic states", "method": {"name": "r²SCAN, with Löwdin's projections of the states", "program": "our DFT code", "known_error": "In our tests on 61 crystals, our DFT code and VASP agreed within 0.05 eV on a centre and 1 point on a share nine times in ten, but another choice of orbitals often changes a share by 10 to 60% of itself, and typically moves a centre by 0.1 eV, or by 0.3 for an early metal's d and 0.7 for a metal's p."}, "notes": ["Our DFT code projects the states on free atoms' orbitals, made orthogonal by Löwdin's method, and our own script averages over energy, so counts and shares are approximate.", "A shell's centre is the mean energy of the middle 80% of its filled states, over all its element's atoms, and its marks are the means around their 10% and 90% points. Its count includes its share of the bonds, so a formally empty shell has one too.", "Energies are from the Fermi level, and states are counted down to −12 eV, or −17 for Ti 3d. A shell may have gaps between its marks, so its centre is a mean and needn't be a level. Weight in a distant band can pull a mark far out, and the centre too.", "Densities of states are of both spins, and are converged to about 5%, except beside narrow peaks and in dips. Those at the Fermi level are averaged over about 0.1 eV, so beside a steep edge they take in its tail.", "The rest of the states lies in shells that aren't named, such as most elements' outer s, or in no orbital, as between the atoms. Most metals' empty p shells aren't projected on, so their neighbours' counts and shares take in part of that weight."], "structure": {"cell": {"a": 3.055, "c": 19.778}, "sites": [["Ti", "2g", 0, 0, 0.1674], ["Ti", "2g", 0, 0, 0.3276], ["Ti", "2h", 0.5, 0.5, 0.08], ["Ti", "2h", 0.5, 0.5, 0.4157], ["Rh", "1a", 0, 0, 0], ["Rh", "2h", 0.5, 0.5, 0.2472], ["Pd", "1b", 0, 0, 0.5]], "relaxed_in": "r²SCAN", "starting_structure": "a guess, made by putting other elements into another crystal's structure, and relaxing or resizing it with learned potentials"}, "values": {"filled_shells": {"Ti 3d": {"electrons_per_atom": 2.9, "centre_eV": -1.65, "lower_mark_eV": -4.1, "upper_mark_eV": -0.4}, "Rh 4d": {"electrons_per_atom": 8.3, "centre_eV": -3.46, "lower_mark_eV": -4.6, "upper_mark_eV": -1.9}, "Pd 4d": {"electrons_per_atom": 9.2, "centre_eV": -4.11, "lower_mark_eV": -5.0, "upper_mark_eV": -2.6}}, "states_at_the_fermi_level_per_eV_per_atom": 0.48, "mean_states_per_eV_per_atom_in_ranges_from_the_fermi_level": {"−1.5 to 0 eV": 1.0, "−0.3 to 0 eV": 0.52, "0 to 0.3 eV": 0.58, "0 to 1.5 eV": 1.28}, "shares_at_the_fermi_level_percent": {"Ti 3d": 66, "Rh 4d": 10, "Pd 4d": 4, "the rest": 19}, "states_at_the_fermi_level_per_eV_per_atom_of_its_element": {"Ti 3d": 0.48, "Rh 4d": 0.2, "Pd 4d": 0.26}}, "ground_state": {"method": "r²SCAN", "program": "our DFT code", "energy_above_hull_meV_per_atom": 2, "magnetic_order": "none"}, "notes_on_the_results": {"notes": ["Within 1.5 eV of the Fermi level the density of states, per eV and atom and averaged over about 0.1 eV, is highest (2.52) at +1.20 eV. Within 1.5 eV of the Fermi level it is lowest (0.48) at the Fermi level."]}, "run_times": {"this_property": ["Our DFT code, r²SCAN single point with density of states (12 atoms, 432 k-points, 1,764-point k-mesh for the density of states): 22 s on 16 vCPUs (AMD EPYC)."]}}